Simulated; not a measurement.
{"property": "ideal tensile strength", "host": "SiC", "host_structure": "zinc-blende", "load": "tension along [2 1 0]", "series": ["Ideal strengths of zinc-blende SiC", "The ideal strength of zinc-blende crystals in tension along [2 1 0]"], "definition": "The crystal is stretched along [2 1 0], which is z, with its atoms and the other five stresses relaxed. The x axis is along [0 0 1]. The ideal strength is the first peak of the true stress against the engineering strain, along a path that keeps the cell's periodicity and the symmetry that the load leaves. It is an upper bound for a crystal with no defects, and real ones usually fail far below it.", "method": "r²SCAN, PBEsol and RPBE each relaxed the crystal and followed its own path, in VASP 6.6.1 (a patched build), in a cell of 2 atoms with 13,824 k-points and Gaussian smearing of 0.1 eV. All values are from plane waves to 600 eV and the PAW datasets Si and C_GW_new. Stresses were corrected for the basis's Pulay stress. An optimiser of ours relaxed whatever the load's symmetry leaves free, until what was left should change the stress by about 1% or 0.02 GPa, though a point, even the peak, can be some 6% high where the crystal is about to give way. The highest point was then nudged, within that symmetry, and relaxed again more tightly. A fall of under 2% or 0.03 GPa isn't counted as a peak. The peak is the highest calculated point, so its strain can be off by half a step, and its stress can be about 2% low. HSE06 is a single point at r²SCAN's peak, on 343 k-points. Its stress is the slope of its energy along that path, with r²SCAN's change to the finer mesh added, so it only estimates its own peak. The runs had no spin, and at the highest stress a start from parallel moments found no lower state. r²SCAN's path was tested near its highest stress, and further back if it was unstable there. The test took the phonons by finite displacements (Phonopy), at the 16 wavevectors of a supercell of 32 atoms with 108 k-points, and long waves in every direction from the elastic constants under that stress. It misses instabilities at other wavevectors, and any that has healed by that strain. Wavevectors are in the conventional cell's reciprocal vectors. Gaps are those on the k-mesh. There is no spin–orbit coupling, zero-point motion or temperature.", "known_errors": "On the cases calculated so far, the main method missed its check against published measurements, most of them taken from abstracts or at second hand: the limit in tension should be at least the strength of the best whiskers, nanowires and sheets, and was 2.4 times that at the median of 31 axes. But it was over 10% below in 5, mostly fcc metals along [1 1 0], whose measurements are themselves doubtful. Over all, the order was right in 84% of the pairs whose measurements differ by over 30%. In a sample of cases, a finer k-mesh with less smearing moved most peaks by under 1%, but several metals' by up to 7%. Where a curve pauses, the mesh can also decide whether that pause counts as the first peak, and so change the value severalfold. Single points in a second code, our DFT code, on the same structures gave most peak stresses within 2%, and all over 1 GPa within 6%. Where PBEsol's peak was estimated in the same way as HSE06's, as a test, it missed that functional's own by 1% at the median, but by over 10% in a few cases.", "peak_stress_GPa": {"r2SCAN": 61.4, "PBEsol": 57.6, "RPBE": 54.7, "HSE06": 63.9}, "agreement": "The methods span 9.2 GPa, or 15% of their mean size.", "strain_at_the_peak_percent": {"r2SCAN": 27.5, "PBEsol": 30.0, "RPBE": 27.5}, "how_the_path_ends": {"r2SCAN, PBEsol and RPBE": "The stress passes through a smooth peak."}, "earlier_instability": "In r²SCAN no tested phonon or long wave is clearly unstable at a strain of 22.5%, where the stress is 98% of its highest.", "peak_stress_over_modulus_under_this_load_r2SCAN": 0.143, "unstrained_crystal": {"space_group": "F-43m (216)", "conventional_cell_to_which_the_indices_refer": {"r2SCAN": {"a_ang": 4.355}, "PBEsol": {"a_ang": 4.359}, "RPBE": {"a_ang": 4.399}}, "modulus_under_this_load_from_the_elastic_constants_r2SCAN_GPa": 429, "the_same_from_a_parabola_through_the_path's_first_three_points_r2SCAN_GPa": 426, "structure_r2SCAN": {"cell_ang": [[2.177, -1.948, 0.974], [2.177, 0.974, 1.948], [0.0, -0.974, 2.921]], "atoms_ang": ["Si 0.000 0.000 0.000", "C 1.089 -0.487 1.461"]}}, "path_r2SCAN": {"columns": ["strain_percent", "stress_GPa", "energy_meV_per_atom", "volume_change_percent", "strain_along_x_percent", "strain_along_y_percent", "the_Si–C_bond_that_stretches_most_ang", "gap_eV"], "rows": ["0.0 | 0.0 | 0.0 | 0.0 | 0.0 | 0.0 | 1.886 | 1.72", "1.0 | 4.24 | 1.4 | 0.6 | -0.3 | -0.1 | 1.892 | 1.64", "2.5 | 10.5 | 8.4 | 1.6 | -0.7 | -0.1 | 1.904 | 1.52", "5.0 | 20.4 | 33.1 | 3.2 | -1.5 | -0.2 | 1.923 | 1.29", "7.5 | 29.6 | 72.6 | 4.9 | -2.2 | -0.2 | 1.946 | 1.05", "10.0 | 37.7 | 125.4 | 6.6 | -3.0 | -0.1 | 1.97 | 0.8", "12.5 | 44.6 | 189.4 | 8.3 | -3.8 | 0.0 | 1.997 | 0.55", "15.0 | 50.3 | 262.9 | 9.9 | -4.6 | 0.2 | 2.025 | 0.31", "17.5 | 54.7 | 343.6 | 11.5 | -5.5 | 0.5 | 2.055 | 0.09", "20.0 | 58.0 | 429.6 | 13.0 | -6.5 | 0.7 | 2.086 | 0.0", "22.5 | 60.0 | 518.8 | 14.4 | -7.5 | 1.0 | 2.117 | 0.0", "25.0 | 61.0 | 609.3 | 15.4 | -8.7 | 1.2 | 2.148 | 0.0", "27.5 | 61.4 | 699.7 | 16.3 | -10.0 | 1.4 | 2.178 | 0.0", "30.0 | 61.1 | 789.3 | 16.9 | -11.4 | 1.5 | 2.208 | 0.0", "32.5 | 60.6 | 877.3 | 17.6 | -12.7 | 1.6 | 2.238 | 0.0", "35.0 | 59.4 | 962.9 | 18.4 | -13.8 | 1.7 | 2.27 | 0.0"]}, "tests_of_stability_r2SCAN": {"columns": ["strain_percent", "lowest_phonon", "stiffness_of_the_softest_long_wave_GPa"], "rows": ["22.5 | 6.77 THz at q = (0.5, 0.5, 0) | 22.9"]}, "path_PBEsol_strain_percent_and_stress_GPa": "0.0 0.03; 1.0 3.94; 2.5 9.75; 5.0 19.0; 7.5 27.6; 10.0 35.3; 12.5 41.8; 15.0 47.3; 17.5 51.2; 20.0 54.2; 22.5 55.6; 25.0 56.8; 27.5 57.4; 30.0 57.6; 32.5 56.6; 35.0 55.1", "path_RPBE_strain_percent_and_stress_GPa": "0.0 0.0; 1.0 3.85; 2.5 9.52; 5.0 18.5; 7.5 26.7; 10.0 34.0; 12.5 40.2; 15.0 45.3; 17.5 49.2; 20.0 52.0; 22.5 53.6; 25.0 54.4; 27.5 54.7; 30.0 54.6; 32.5 53.8; 35.0 52.5", "at_the_highest_stress_r2SCAN": {"space_group": "C2 (5)", "stresses_xx_yy_zz_yz_xz_xy_GPa_tension_positive": [0.1, 0.1, 61.4, 0.02, 0.0, 0.0], "bonds_in_the_cell_with_their_lengths_unstrained_and_here_ang": ["2 Si–C: 1.89 to 2.18", "2 Si–C: 1.89 to 1.87"], "structure": {"cell_ang": [[1.96, -1.974, 1.37], [1.96, 0.987, 2.419], [0.0, -0.987, 3.789]], "atoms_ang": ["Si 0.013 0.000 0.000", "C 0.967 -0.494 1.894"]}}, "gaps_there_on_HSE06's_mesh_eV": {"HSE06": 0.0, "r2SCAN": 0.0}, "run_times": ["r²SCAN relaxation of the crystal, in VASP (2 atoms): 84 s on 16 vCPUs (Intel Xeon).", "r²SCAN relaxations along the path, in VASP, 3 runs (2 atoms): 642 to 1,231 s each on 16 vCPUs (AMD EPYC, Intel Xeon).", "r²SCAN single point at the peak, and a trial of moments, in VASP (2 atoms): 750 s on 16 vCPUs (Intel Xeon).", "HSE06 single point at the peak, in VASP (2 atoms): 109 s on 32 vCPUs (AMD EPYC).", "r²SCAN single point at the peak, in VASP (2 atoms): 14 s on 16 vCPUs (AMD EPYC).", "r²SCAN phonons and stiffness of the unstrained crystal, in VASP (32 atoms): 985 s on 32 vCPUs (AMD EPYC).", "r²SCAN phonons and stiffness of the strained crystal, in VASP (32 atoms): 2,237 s on 32 vCPUs (Intel Xeon).", "PBEsol relaxation of the crystal, in VASP (2 atoms): 13 s on 16 vCPUs (AMD EPYC).", "PBEsol relaxations along the path, in VASP (2 atoms): 882 s on 16 vCPUs (AMD EPYC).", "RPBE relaxation of the crystal, in VASP (2 atoms): 18 s on 16 vCPUs (AMD EPYC).", "RPBE relaxations along the path, in VASP (2 atoms): 1,023 s on 16 vCPUs (Intel Xeon)."]}